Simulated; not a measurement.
{"series": "The midpoint of the slip by 1/3[1 -1 0 0] on (0 0 0 1) in hcp Ru(1−x)Rh(x)", "what_changes": "the composition", "about": "These values are gathered from the members' own records, and the series may have further members that aren't given here. A pair of members is compared in the methods that have both. The methods disagree on it if two put it in opposite orders, each by more than any stated margin, and it's otherwise too close to tell if one is within that margin. Signs are counted likewise. A percentage is null where the mean size is within the margin. Agreement between methods doesn't show that they're right.", "quantities": [{"quantity": "the fault's energy, in mJ/m²", "methods_and_checks": ["r²SCAN relaxed a member in the DFT code, with plane waves and PAW, and any other functional is a single point on that structure, scaled to its own volume but for HSE06 and TASK. The energy of slip hasn't been checked against measurements."], "members": [{"member": "x = 0", "r2SCAN": 975.0, "PBEsol": 999.0, "RPBE": 872.0}, {"member": "x = 0.167", "note": "Its 3 quasirandom cells span 1.5 mJ/m².", "r2SCAN": 883.0, "PBEsol": 917.0, "RPBE": 790.0}, {"member": "x = 0.333", "note": "Its 3 quasirandom cells span 2.2 mJ/m².", "r2SCAN": 780.0, "PBEsol": 818.0, "RPBE": 698.0}], "agreement": {"margin": 3.0, "all methods": {"on_each_member's_sign": {"agree": 3, "disagree": 0}, "on_each_pair's_order": {"agree": 3, "disagree": 0}}, "PBEsol against r2SCAN": {"on_each_member's_sign": {"agree": 3, "disagree": 0}, "on_each_pair's_order": {"agree": 3, "disagree": 0}, "mean_difference": 32.0, "mean_absolute_difference_as_percent_of_the_mean_size": 3.6, "mean_absolute_difference_in_changes_between_members_as_percent_of_their_mean_size": 7.2}, "RPBE against r2SCAN": {"on_each_member's_sign": {"agree": 3, "disagree": 0}, "on_each_pair's_order": {"agree": 3, "disagree": 0}, "mean_difference": -92.7, "mean_absolute_difference_as_percent_of_the_mean_size": 10.5, "mean_absolute_difference_in_changes_between_members_as_percent_of_their_mean_size": 10.8}}}]}